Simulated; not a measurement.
{"property": "segregation of a dopant, solute or vacancy to a planar fault", "host": "Ru", "host_structure": "hcp", "fault": "top of the slip by 1/3[-1 2 -1 0] on (1 0 -1 0)", "guest": "Nb on a site of Ru", "series": ["Guests on sites of Ru at the top of the slip by 1/3[-1 2 -1 0] on (1 0 -1 0) in hcp Ru"], "definition": "A segregation energy is that of the cell with the guest at a site, less that with it at the reference, 10.2 Å from the fault's middle. A negative one means that the fault binds the guest. The crystal has slipped by 0.40 of the vector, where its energy is highest, so a negative one lowers the barrier to slip.", "method": "r²SCAN, with plane waves and PAW, in a fixed periodic cell of 144 sites, in which the faults lie 21 Å apart and the guest 10.1 Å from its images. The learned potential PET-MAD, which knows no charge, relaxed 15 starts, with the guest or its neighbours pushed off each site. r²SCAN relaxed every atom, from each ideal site, keeping each start's symmetry, with each atomic plane's centre held sideways. The plane waves faded out smoothly about a cutoff of 450 eV, with Gaussian smearing of 0.2 eV, and energies are taken to zero width. It was relaxed on 4×4×1 k-points, and its energy is on 6×6×2. The DFT code's search for lower electronic states ran on each final structure, on the coarser mesh, and included magnetic ones. PBEsol and RPBE repeated the main sites as single points on r²SCAN's structures, at 360 and 360 eV. The structures were scaled by 0.996 for PBEsol and 1.011 for RPBE, which brings the pure host to that functional's own volume. There is no spin–orbit coupling, and no vibration or temperature. Neighbours are listed out to 3.22 Å, or to 1.22 times the nearest one's distance if that is more.", "known_errors": "These segregation energies haven't been checked against measurements. Wider or longer cells, or denser k-meshes, moved the energies of ten substitutional solutes in nonmagnetic elemental metals by 0.005 eV (5%) on average, and at most by 0.02. Larger cells weren't tried in compounds. A search with three times the starts and no symmetry changed one of 13 cases drawn at random, none of them an interstitial, by over 0.01 eV. That was Ni in TiN, by 0.06, which can leave its site in several directions. A metal's expansion is an estimate, corrected by the finer mesh's stress and a guessed stiffness, and can differ by 0.05 Å from its relaxed structure's.", "doubts": ["Some of these results are doubtful; see the notes after them."], "segregation_energy_on_the_site_nearest_the_fault's_middle_eV": {"r2SCAN": -0.589, "PBEsol": -0.59, "RPBE": -0.527}, "agreement": "The methods agree on the sign. They span 0.063, or 11% of their mean size.", "sites": [{"height_ang": -0.83, "segregation_energy_eV": {"r2SCAN": -0.589, "PBEsol": -0.59, "RPBE": -0.527}, "r2SCAN": {"without_the_guest": {"neighbours_ang": "1 Ru at 2.570, 4 Ru at 2.678, 2 Ru at 2.704, 2 Ru at 2.724, 2 Ru at 2.911, 2 Ru at 3.152", "bader_charge_e": 0.0}, "neighbours_ang": "1 Ru at 2.544, 3 Ru at 2.722, 2 Ru at 2.737, 1 Ru at 2.783, 1 Ru at 2.807, 1 Ru at 2.813, 2 Ru at 2.940, 2 Ru at 3.086", "move_off_the_site_ang": 0.08, "bader_charge_e": 1.33, "segregation_on_the_coarser_mesh_eV": -0.591}}, {"height_ang": -1.73, "segregation_energy_eV": {"r2SCAN": -0.343, "PBEsol": -0.327, "RPBE": -0.296}, "r2SCAN": {"without_the_guest": {"neighbours_ang": "1 Ru at 2.570, 2 Ru at 2.589, 2 Ru at 2.639, 4 Ru at 2.678, 2 Ru at 2.704", "bader_charge_e": 0.0}, "neighbours_ang": "1 Ru at 2.560, 2 Ru at 2.644, 1 Ru at 2.695, 3 Ru at 2.725, 3 Ru at 2.745, 1 Ru at 2.755", "move_off_the_site_ang": 0.08, "bader_charge_e": 1.29, "segregation_on_the_coarser_mesh_eV": -0.352}}, {"height_ang": -3.2, "segregation_energy_eV": {"r2SCAN": -0.177}, "r2SCAN": {"without_the_guest": {"neighbours_ang": "2 Ru at 2.589, 4 Ru at 2.647, 2 Ru at 2.704, 4 Ru at 2.725", "bader_charge_e": 0.01}, "neighbours_ang": "2 Ru at 2.607, 4 Ru at 2.696, 1 Ru at 2.724, 1 Ru at 2.732, 2 Ru at 2.739, 2 Ru at 2.804", "move_off_the_site_ang": 0.06, "bader_charge_e": 1.32, "segregation_on_the_coarser_mesh_eV": -0.187}}, {"height_ang": -8.68, "segregation_energy_eV": {"r2SCAN": -0.057}, "r2SCAN": {"without_the_guest": {"neighbours_ang": "6 Ru at 2.642, 2 Ru at 2.696, 4 Ru at 2.704", "bader_charge_e": 0.0}, "neighbours_ang": "4 Ru at 2.673, 2 Ru at 2.678, 2 Ru at 2.732, 4 Ru at 2.738", "move_off_the_site_ang": 0.0, "bader_charge_e": 1.31, "segregation_on_the_coarser_mesh_eV": -0.052}}, {"height_ang": 10.25, "role": "the reference", "stands_at_eV": 0.0, "r2SCAN": {"without_the_guest": {"neighbours_ang": "6 Ru at 2.642, 6 Ru at 2.705", "bader_charge_e": 0.0}, "neighbours_ang": "4 Ru at 2.671, 2 Ru at 2.676, 4 Ru at 2.740, 2 Ru at 2.743", "move_off_the_site_ang": 0.0, "bader_charge_e": 1.31}}], "relaxation_volume_at_the_reference_from_the_cell's_pressure_r2SCAN_ang3": 4.1, "clean_fault_r2SCAN": {"energy_mJ_per_m2": 1213, "expansion_along_the_normal_ang": 0.19, "volume_for_each_site_ang3": 13.62}, "perfect_crystal_r2SCAN": {"space_group": "P6_3/mmc (194)", "unstrained_cell_to_which_the_indices_refer": {"a_ang": 2.704, "b_ang": 2.704, "c_ang": 4.263, "alpha": 90.0, "beta": 90.0, "gamma": 120.0}, "bulk_modulus_at_fixed_shape_and_sites_GPa": 338}, "structures_r2SCAN": {"about": "The atoms are those nearest the guest, in Å from it, with z along the fault's normal.", "cell_ang": [[5.409, -8.525, 0.0], [5.409, 8.525, 0.0], [0.27, 0.0, 21.272]], "at_a_height_of_-0.83_ang": ["Nb 0.000 0.000 0.000", "Ru 0.237 0.000 2.533", "Ru 1.343 2.153 -0.982", "Ru 1.343 -2.153 -0.982", "Ru 2.723 0.000 -0.071", "Ru -1.381 2.154 -0.973", "Ru -1.381 -2.154 -0.973", "Ru -2.782 0.000 -0.083", "Ru -1.372 0.000 -2.449", "Ru 1.339 0.000 -2.474", "Ru -1.104 2.202 1.604", "Ru -1.104 -2.202 1.604", "Ru 1.603 2.104 1.590", "Ru 1.603 -2.104 1.590", "Ru -2.419 0.000 2.471", "Ru -0.019 2.123 -3.227", "Ru -0.019 -2.123 -3.227", "Ru 2.960 0.000 2.486", "Ru -0.027 4.240 -0.077", "Ru -0.027 -4.240 -0.077", "Ru 0.252 2.141 3.960", "Ru 0.252 -2.141 3.960", "Ru -3.795 -2.102 1.594", "Ru -3.795 2.102 1.594", "Ru 4.038 0.000 -2.442", "Ru 2.689 2.132 -3.247", "Ru 2.689 -2.132 -3.247", "Ru -2.724 -2.131 -3.245", "Ru -2.724 2.131 -3.245", "Ru -4.079 0.000 -2.453"], "at_the_reference": ["Nb 0.000 0.000 0.000", "Ru -1.370 -2.152 0.794", "Ru -1.370 2.152 0.794", "Ru 1.370 -2.151 0.794", "Ru 1.370 2.151 0.794", "Ru 0.000 -2.157 -1.584", "Ru 0.000 2.157 -1.584", "Ru -1.374 0.000 -2.368", "Ru 1.374 0.000 -2.368", "Ru 2.741 0.000 -0.005", "Ru -2.741 0.000 -0.005", "Ru 1.363 0.000 2.380", "Ru -1.363 0.000 2.380", "Ru 2.700 -2.130 -1.559", "Ru 2.700 2.130 -1.559", "Ru -2.700 -2.130 -1.559", "Ru -2.700 2.130 -1.559", "Ru 0.000 -2.127 3.124", "Ru 0.000 2.127 3.124", "Ru 0.000 4.247 0.004", "Ru 0.000 -4.247 0.004", "Ru -1.354 -2.137 -3.902", "Ru -1.354 2.137 -3.902", "Ru 1.354 -2.137 -3.902", "Ru 1.354 2.137 -3.902", "Ru 4.058 -2.139 0.782", "Ru 4.058 2.139 0.782", "Ru -2.704 -2.134 3.137", "Ru -2.704 2.134 3.137", "Ru 2.704 -2.134 3.137"]}, "notes_on_the_results": {"doubts": ["The two farthest sites differ by 0.057 eV, or 10% of the largest energy near the fault, so the reference is that uncertain."]}, "run_times": ["r²SCAN relaxation of the perfect crystal, in the DFT code (2 atoms): 19 s on 8 vCPUs (AMD EPYC).", "r²SCAN single points of the perfect crystal, in the DFT code (18 atoms): 277 s on 8 vCPUs (AMD EPYC).", "r²SCAN relaxations and single points along a slip, in the DFT code (18 atoms): 1,127 s on 16 vCPUs (AMD EPYC).", "a search of a guest's sites and forms on the learned potential PET-MAD (144 atoms): 41 s on 16 vCPUs (AMD EPYC).", "r²SCAN runs of the wide cell without a guest, in the DFT code, 2 runs (144 atoms): 213 to 1,258 s each on 16 vCPUs (AMD EPYC, Intel Xeon).", "r²SCAN relaxation and single point of a guest at one site, in the DFT code, 5 runs (144 atoms): 3,909 to 5,003 s each on 16 vCPUs (AMD EPYC, Intel Xeon).", "PBEsol search for the perfect crystal's volume, in the DFT code (2 atoms): 7 s on 8 vCPUs (AMD EPYC).", "PBEsol single points on r²SCAN's structures, in the DFT code, 3 runs (144 atoms): 574 to 739 s each on 16 vCPUs (AMD EPYC, Intel Xeon).", "RPBE search for the perfect crystal's volume, in the DFT code (2 atoms): 9 s on 8 vCPUs (AMD EPYC).", "RPBE single points on r²SCAN's structures, in the DFT code, 3 runs (144 atoms): 537 to 1,292 s each on 16 vCPUs (AMD EPYC, Intel Xeon)."]}